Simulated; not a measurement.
{"formula": "CmTa2O7", "space_group": "C2/m", "property": "orbital make-up of the electronic states", "method": {"name": "r²SCAN, with Löwdin's projections of the states", "program": "our DFT code", "known_error": "In our tests on 61 crystals, our DFT code and VASP agreed within 0.05 eV on a centre and 1 point on a share nine times in ten, but another choice of orbitals often changes a share by 10 to 60% of itself, and typically moves a centre by 0.1 eV, or by 0.3 for an early metal's d and 0.7 for a metal's p."}, "notes": ["Our DFT code projects the states on free atoms' orbitals, made orthogonal by Löwdin's method, and our own script averages over energy, so counts and shares are approximate.", "A shell's centre is the mean energy of the middle 80% of its filled states, over all its element's atoms, and its marks are the means around their 10% and 90% points. Its count includes its share of the bonds, so a formally empty shell has one too.", "What a shell has below the lowest energy that is counted, as in the 2s bands of N, O and F, is left out, so its count can be short.", "Energies are from the Fermi level, and states are counted down to −12 eV. A shell may have gaps between its marks, so its centre is a mean and needn't be a level. Weight in a distant band can pull a mark far out, and the centre too.", "In reality the 5f states of Cm are much changed by spin–orbit coupling and by correlation, which are left out, so their figures are only a rough guide.", "Densities of states are of both spins, and are converged to about 5%, except beside narrow peaks and in dips. Those at the Fermi level are averaged over about 0.1 eV, so beside a steep edge they take in its tail.", "The rest of the states lies in shells that aren't named, such as most elements' outer s, or in no orbital, as between the atoms. Most metals' empty p shells aren't projected on, so their neighbours' counts and shares take in part of that weight.", "The d shell of Cm is wide enough to take in part of the neighbours' states, so its weight in the filled states and at the Fermi level can be too high.", "These states are calculated without spin–orbit coupling, which would split Ta 5d.", "The remaining notes are on the crystal's structure and ground state.", "Nearly all the compounds of Cm from which the hull is built are copies of like elements' compounds, so a missing competing phase is likelier than usual.", "A partly filled 5f shell has several states in r²SCAN, and a calculation can end in one that is up to 0.1 eV per atom above the lowest, with another gap and another ranking of the magnetic orders.", "The ground state's moments on curium are the spins alone, without the orbital moments that spin–orbit coupling brings. The real moments on curium, and their order, may be quite different, or they may vanish.", "Without a U, r²SCAN can turn an insulating oxide or halide with moments into a metal.", "r²SCAN can choose the wrong magnetic order in a metal."], "caution": "The crystal's structure or ground state is in some doubt; see the notes after the results.", "values": {"filled_shells": {"Cm 6d": {"electrons_per_atom": 1.2, "centre_eV": -3.41, "lower_mark_eV": -5.1, "upper_mark_eV": -1.3}, "Cm 5f": {"electrons_per_atom": 6.9, "centre_eV": -1.77, "lower_mark_eV": -2.9, "upper_mark_eV": -0.8}, "Ta 5d": {"electrons_per_atom": 2.3, "centre_eV": -4.19, "lower_mark_eV": -5.7, "upper_mark_eV": -2.0}, "O 2p": {"electrons_per_atom": 4.8, "centre_eV": -2.73, "lower_mark_eV": -5.2, "upper_mark_eV": -0.8}}, "states_at_the_fermi_level_per_eV_per_atom": 0.19, "mean_states_per_eV_per_atom_in_ranges_from_the_fermi_level": {"−1.5 to 0 eV": 0.78, "−0.3 to 0 eV": 0.3, "0 to 0.3 eV": 0.13, "0 to 1.5 eV": 0.067}, "shares_at_the_fermi_level_percent": {"O 2p": 66, "Cm 5f": 28, "Ta 5d": 2, "Cm 6d": 1, "the rest": 3}, "states_at_the_fermi_level_per_eV_per_atom_of_its_element": {"Cm 6d": 0.019, "Cm 5f": 0.52, "Ta 5d": 0.019, "O 2p": 0.18}}, "structure": {"cell": {"a": 15.541, "b": 3.841, "c": 8.221, "beta": 96.48}, "sites": [["Cm", "4i", 0.1915, 0, 0.1717], ["Ta", "4i", 0.3916, 0, 0.5228], ["Ta", "4i", 0.4282, 0, 0.1303], ["O", "4i", 0.0911, 0, 0.8919], ["O", "4i", 0.1078, 0, 0.4266], ["O", "4i", 0.3001, 0, 0.6654], ["O", "4i", 0.3014, 0, 0.9935], ["O", "4i", 0.3329, 0, 0.3067], ["O", "4i", 0.4441, 0, 0.8887], ["O", "4i", 0.4862, 0, 0.3592]], "relaxed_in": "r²SCAN", "starting_structure": "a guess, made by putting other elements into another crystal's structure, with its cell estimated from like compounds, by learned potentials and a fit to DFT's volumes"}, "ground_state": {"method": "r²SCAN", "program": "our DFT code", "energy_above_hull_meV_per_atom": 86, "magnetic_order": "ferromagnetic", "kind_of_order_is_decided_in_this_method": false}, "notes_on_the_results": {"notes": ["Within 1.5 eV of the Fermi level the density of states, per eV and atom and averaged over about 0.1 eV, is highest (1.35) at −1.30 eV. Within 1.5 eV of the Fermi level it is lowest (0.000) at the upper end of that range.", "The remaining notes are on the crystal's structure and ground state.", "The magnetic order is undecided, since the lowest states are too close to rank with confidence.", "r²SCAN puts the filled 5f levels of curium too high and the empty ones too low, which can close a gap, and then makes its magnetic order unreliable."]}, "run_times": {"this_property": ["Our DFT code, r²SCAN single point with density of states (20 atoms, 500 k-points, 2,592-point k-mesh for the density of states, spin-polarised): 24 min on 16 vCPUs (Intel Xeon)."]}}